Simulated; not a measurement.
{"property": "segregation of a dopant, solute or vacancy to a planar fault", "host": "RuAl", "host_structure": "B2", "fault": "antiphase boundary on (1 1 0), with a shift of 1/2[1 -1 1]", "guest": "Pd on a site of Ru", "series": ["Guests on sites of Ru at the antiphase boundary on (1 1 0), with a shift of 1/2[1 -1 1] in B2 RuAl"], "definition": "A segregation energy is that of the cell with the guest at a site, less that with it at the reference, 11.6 Å from the fault's middle. A negative one means that the fault binds the guest. As the clean fault relaxed, its two sides moved 0.6 Å sideways from the ideal structure's.", "method": "r²SCAN, with plane waves and PAW, in a fixed periodic cell of 132 sites, in which the faults lie 23 Å apart and the guest 8.4 Å from its images. The learned potential PET-MAD, which knows no charge, relaxed 15 starts, with the guest or its neighbours pushed off each site. r²SCAN relaxed every atom, from each ideal site, keeping each start's symmetry. The plane waves faded out smoothly about a cutoff of 450 eV, with Gaussian smearing of 0.2 eV, and energies are taken to zero width. It was relaxed on 3×3×1 k-points, and its energy is on 9×8×2. The DFT code's search for lower electronic states ran on each final structure, on the coarser mesh, and included magnetic ones. PBEsol and RPBE repeated the main sites as single points on r²SCAN's structures, at 360 and 360 eV. The structures were scaled by 0.998 for PBEsol and 1.013 for RPBE, which brings the pure host to that functional's own volume. There is no spin–orbit coupling, and no vibration or temperature. Neighbours are listed out to 3.15 Å, or to 1.22 times the nearest one's distance if that is more.", "known_errors": "These segregation energies haven't been checked against measurements. Wider or longer cells, or denser k-meshes, moved the energies of ten substitutional solutes in nonmagnetic elemental metals by 0.005 eV (5%) on average, and at most by 0.02. Larger cells weren't tried in compounds. A search with three times the starts and no symmetry changed one of 13 cases drawn at random, none of them an interstitial, by over 0.01 eV. That was Ni in TiN, by 0.06, which can leave its site in several directions. A metal's expansion is an estimate, corrected by the finer mesh's stress and a guessed stiffness, and can differ by 0.05 Å from its relaxed structure's.", "segregation_energy_on_the_site_nearest_the_fault's_middle_eV": {"r2SCAN": 0.641, "PBEsol": 0.576, "RPBE": 0.545}, "agreement": "The methods agree on the sign. They span 0.096, or 16% of their mean size.", "lowest_site_near_the_fault": {"height_ang": -5.28, "segregation_energy_eV": {"r2SCAN": -0.027, "PBEsol": -0.017, "RPBE": -0.014}}, "sites": [{"height_ang": -0.97, "segregation_energy_eV": {"r2SCAN": 0.641, "PBEsol": 0.576, "RPBE": 0.545}, "r2SCAN": {"without_the_guest": {"neighbours_ang": "2 Al at 2.578, 2 Al at 2.598, 2 Ru at 2.627, 2 Al at 2.670, 1 Al at 2.761, 2 Ru at 2.983, 1 Ru at 3.026, 1 Ru at 3.058"}, "neighbours_ang": "2 Al at 2.581, 2 Al at 2.649, 2 Al at 2.657, 1 Ru at 2.731, 1 Ru at 2.741, 1 Al at 2.785, 1 Ru at 2.952, 2 Ru at 2.973, 1 Ru at 3.010", "move_off_the_site_ang": 0.11, "segregation_on_the_coarser_mesh_eV": 0.669}}, {"height_ang": -3.16, "segregation_energy_eV": {"r2SCAN": 0.145, "PBEsol": 0.121, "RPBE": 0.12}, "r2SCAN": {"without_the_guest": {"neighbours_ang": "2 Al at 2.525, 4 Al at 2.583, 2 Al at 2.588, 3 Ru at 2.983, 1 Ru at 2.998, 1 Ru at 3.026, 1 Ru at 3.058"}, "neighbours_ang": "2 Al at 2.588, 4 Al at 2.637, 2 Al at 2.652, 3 Ru at 2.955, 1 Ru at 2.964, 1 Ru at 3.017, 1 Ru at 3.023", "move_off_the_site_ang": 0.01, "segregation_on_the_coarser_mesh_eV": 0.166}}, {"height_ang": -5.28, "segregation_energy_eV": {"r2SCAN": -0.027, "PBEsol": -0.017, "RPBE": -0.014}, "r2SCAN": {"without_the_guest": {"neighbours_ang": "2 Al at 2.574, 4 Al at 2.580, 2 Al at 2.585, 3 Ru at 2.982, 2 Ru at 2.986, 1 Ru at 2.998"}, "neighbours_ang": "2 Al at 2.625, 6 Al at 2.636, 3 Ru at 2.954, 3 Ru at 2.965", "move_off_the_site_ang": 0.01, "segregation_on_the_coarser_mesh_eV": -0.032}}, {"height_ang": -9.5, "segregation_energy_eV": {"r2SCAN": -0.008}, "r2SCAN": {"without_the_guest": {"neighbours_ang": "8 Al at 2.584, 5 Ru at 2.982, 1 Ru at 2.985"}, "neighbours_ang": "6 Al at 2.632, 2 Al at 2.635, 4 Ru at 2.960, 2 Ru at 2.964", "move_off_the_site_ang": 0.01, "segregation_on_the_coarser_mesh_eV": -0.012}}, {"height_ang": -11.61, "role": "the reference", "stands_at_eV": 0.0, "r2SCAN": {"without_the_guest": {"neighbours_ang": "8 Al at 2.583, 6 Ru at 2.983"}, "neighbours_ang": "8 Al at 2.632, 4 Ru at 2.960, 2 Ru at 2.965", "move_off_the_site_ang": 0.0}}], "relaxation_volume_at_the_reference_from_the_cell's_pressure_r2SCAN_ang3": 1.0, "clean_fault_r2SCAN": {"energy_mJ_per_m2": 610, "expansion_along_the_normal_ang": 0.17, "volume_for_each_site_ang3": 13.37}, "perfect_crystal_r2SCAN": {"space_group": "Pm-3m (221)", "unstrained_cell_to_which_the_indices_refer": {"a_ang": 2.983, "b_ang": 2.983, "c_ang": 2.983, "alpha": 90.0, "beta": 90.0, "gamma": 90.0}, "bulk_modulus_at_fixed_shape_and_sites_GPa": 220}, "structures_r2SCAN": {"about": "The atoms are those nearest the guest, in Å from it, with z along the fault's normal.", "cell_ang": [[0.0, 8.438, 0.0], [-8.95, 0.0, 0.0], [-1.492, 0.559, 23.374]], "at_a_height_of_-0.97_ang": ["Pd 0.000 0.000 0.000", "Al 1.524 -2.081 -0.070", "Al -1.527 -2.081 -0.071", "Al 1.510 0.037 -2.174", "Al -1.516 0.037 -2.174", "Al 1.483 2.203 -0.052", "Al -1.487 2.202 -0.052", "Ru 1.506 0.620 2.193", "Ru -1.523 0.620 2.193", "Al -0.009 -1.485 2.356", "Ru -0.003 -2.073 -2.101", "Ru 2.968 0.070 0.104", "Ru -2.971 0.068 0.103", "Ru -0.003 2.151 -2.107", "Al -0.010 2.701 2.352", "Al 2.969 -1.523 2.354", "Al -2.985 -1.522 2.353", "Ru -0.002 -4.158 0.094", "Ru 2.985 -2.066 -2.103", "Ru -2.992 -2.066 -2.103", "Ru 2.975 2.141 -2.094", "Ru -2.983 2.141 -2.094", "Ru -0.002 0.052 -4.230", "Al -0.009 0.626 4.413", "Ru 1.474 -3.601 2.191", "Ru -1.494 -3.601 2.192", "Al 2.977 2.714 2.349", "Al -2.994 2.713 2.350"], "at_the_reference": ["Pd 0.000 0.000 0.000", "Al -1.518 -0.002 2.148", "Al 1.518 0.002 -2.148", "Al -1.518 2.149 0.000", "Al -1.518 -2.149 0.000", "Al 1.518 2.149 0.000", "Al 1.518 -2.149 0.000", "Al -1.522 0.002 -2.148", "Al 1.522 -0.002 2.148", "Ru -0.003 -2.091 -2.094", "Ru 0.003 2.091 2.094", "Ru 2.960 0.000 0.000", "Ru -2.960 0.000 0.000", "Ru -0.003 2.099 -2.095", "Ru 0.003 -2.099 2.095", "Ru -2.980 2.107 2.111", "Ru -0.003 0.002 -4.217", "Ru 0.003 -0.002 4.217", "Ru 2.980 -2.107 -2.111", "Ru 0.000 -4.219 0.000", "Ru -2.980 -2.114 2.111", "Ru 2.980 2.114 -2.111", "Ru 2.986 2.107 2.111", "Ru -2.986 -2.107 -2.111", "Ru -2.985 2.114 -2.111", "Ru 2.985 -2.114 2.111"]}, "run_times": ["r²SCAN relaxation of the perfect crystal, in the DFT code (2 atoms): 15 s on 8 vCPUs (AMD EPYC).", "a search of a boundary's structures on the learned potential PET-MAD (22 atoms): 35 s on 16 vCPUs (Intel Xeon).", "r²SCAN relaxation of a fault, with single points of it and of the perfect crystal, in the DFT code (22 atoms): 581 s on 16 vCPUs (AMD EPYC).", "a search of a guest's sites and forms on the learned potential PET-MAD (132 atoms): 36 s on 16 vCPUs (AMD EPYC).", "r²SCAN runs of the wide cell without a guest, in the DFT code, 2 runs (132 atoms): 307 to 456 s each on 16 vCPUs (AMD EPYC).", "r²SCAN relaxation and single point of a guest at one site, in the DFT code, 5 runs (132 atoms): 1,354 to 1,908 s each on 16 vCPUs (AMD EPYC, Intel Xeon).", "PBEsol search for the perfect crystal's volume, in the DFT code (2 atoms): 6 s on 8 vCPUs (AMD EPYC).", "PBEsol single points on r²SCAN's structures, in the DFT code, 4 runs (132 atoms): 344 to 661 s each on 16 vCPUs (AMD EPYC, Intel Xeon).", "RPBE search for the perfect crystal's volume, in the DFT code (2 atoms): 9 s on 8 vCPUs (AMD EPYC).", "RPBE single points on r²SCAN's structures, in the DFT code, 4 runs (132 atoms): 481 to 651 s each on 16 vCPUs (AMD EPYC)."]}